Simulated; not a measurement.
{"subject": "Segregation of H to the Σ7 (321)[-111] symmetric tilt boundary of W (bcc)", "series": ["Guests at the Σ7 (321)[-111] symmetric tilt boundary of W (bcc), in which the guest changes", "H at the grain boundaries of W (bcc), in which the boundary changes", "H at the Σ7 (321)[-111] symmetric tilt boundary of bcc metals, in which the host changes"], "method": "Plane-wave PAW r²SCAN, at a cutoff of 510 eV, with no spin–orbit coupling, zero-point energy or entropy. The periodic cell has 150 sites and one guest for every 0.94 nm² of the boundary, 9.4 Å from its images. Its size is fixed, and its second boundary, whose atoms are held, is 13.0 Å away. The learned potential PET-MAD proposed forms at the boundary from 66 starts. r²SCAN relaxed 7 of those forms, mostly the likeliest to be lowest. The perfect crystal, in a cell of 128 sites, was searched likewise. The starts had the guest both on sites and in holes, and an atom that it replaces goes to the perfect crystal. A guest beside a vacancy wasn't tried, and a large one may lie lower there. Relaxations ran to 0.015 eV/Å, looser than the program's default, on 4 k-points with a Gaussian smearing of 0.25 eV. Each energy is a single point on 26 k-points, at a smearing of 0.15 eV, with a search for lower electronic states, extrapolated to no smearing. In those the program solves a few k-points and interpolates to the rest, which isn't its default, and the search's trials take a coarser mesh. The other cells' meshes are about as dense. The other methods are such single points on r²SCAN's lowest structures, scaled to their own volume of W: PBEsol (480 eV, lengths × 0.9952) and RPBE (480 eV, lengths × 1.0091). Neighbours are an element's atoms up to 1.25 times as far as its nearest. A segregation energy is a form's energy less that of the guest's lowest form in the perfect crystal, so a negative one means that the boundary binds it. Whether the guest would dissolve or precipitate isn't tested.", "known_errors": "In our tests on 14 cases in metals, twice the area moved the lowest segregation energy by 0.04 eV on average (6% of the mean size, and at most 0.20 eV), and the change in the work of separation by 0.05 eV on average (5% of the mean size, and at most 0.39 eV). Harder searches on other potentials found a form over 0.05 eV lower, in the bulk or at the boundary, in none of 40 random cases, and on the faces in 1 of 40.", "lab_check": "This sort missed its lab check, of segregation energies in metals. Differences between guests' enthalpies in one metal were off by 0.43 eV, or 139% of their measured size. The median of three of our higher-energy boundaries stood for a polycrystal. Ours is the lowest site's energy at 0 K, while a measurement is made hot, and averages over many sites.", "clean_boundary": {"method": "r²SCAN", "crystal": "bcc", "sigma": 7, "disorientation_deg": 38.21, "energy_J_m2": 2.531, "excess_volume_A": 0.29, "work_of_separation_J_m2": 5.1, "roomiest_hole_radius_A": 2.1, "roomiest_hole_radius_in_the_bulk_A": 1.77, "repeat_in_coincidence_cells": 1, "found_by": "A search of 3,081 trials on interatomic potentials, ranked by the learned PET-MAD, varied the grains' slide, the boundary's number of atoms and its repeat, at the crystal's composition. r²SCAN relaxed the lowest candidates, and this is the lowest of those that ended soundly, or the simplest that ties with it."}, "in_the_perfect_crystal": [{"form": "interstitial", "r²SCAN": {"nearest_site_of_the_clean_cell_A": 1.77, "guest_to_neighbours_A": {"W": [1.83, 1.83, 1.83, 1.83]}, "guest_Voronoi_volume_A3": 8.8, "largest_move_of_the_host_A": 0.06, "guest_Bader_charge_e": -0.59}}], "at_the_boundary": [{"form": "interstitial, 0.9 Å from the plane", "such_places_per_nm2": 5.32, "r²SCAN": {"nearest_site_of_the_clean_cell_A": 1.9, "guest_to_neighbours_A": {"W": [1.91, 1.99, 2.04, 2.11]}, "guest_Voronoi_volume_A3": 11.6, "largest_move_of_the_host_A": 0.07, "guest_Bader_charge_e": -0.49, "segregation_energy_eV": -1.01}}, {"form": "interstitial, 0.3 Å from the plane", "such_places_per_nm2": 5.32, "r²SCAN": {"nearest_site_of_the_clean_cell_A": 1.89, "guest_to_neighbours_A": {"W": [1.93, 1.96, 2.04, 2.14]}, "guest_Voronoi_volume_A3": 11.7, "largest_move_of_the_host_A": 0.07, "guest_Bader_charge_e": -0.5, "segregation_energy_eV": -1.0}}, {"form": "interstitial, 0.8 Å from the plane", "such_places_per_nm2": 5.32, "r²SCAN": {"nearest_site_of_the_clean_cell_A": 1.91, "guest_to_neighbours_A": {"W": [1.95, 1.96, 2.02, 2.07]}, "guest_Voronoi_volume_A3": 11.4, "largest_move_of_the_host_A": 0.06, "guest_Bader_charge_e": -0.46, "segregation_energy_eV": -0.93}}, {"form": "interstitial, on the plane", "such_places_per_nm2": 5.32, "r²SCAN": {"nearest_site_of_the_clean_cell_A": 1.93, "guest_to_neighbours_A": {"W": [1.96, 1.98, 2.05, 2.34]}, "guest_Voronoi_volume_A3": 11.8, "largest_move_of_the_host_A": 0.04, "guest_Bader_charge_e": -0.46, "segregation_energy_eV": -0.92}}, {"form": "interstitial, 0.6 Å from the plane", "such_places_per_nm2": 5.32, "r²SCAN": {"nearest_site_of_the_clean_cell_A": 1.86, "guest_to_neighbours_A": {"W": [1.92, 1.94, 1.96, 1.99]}, "guest_Voronoi_volume_A3": 11.6, "largest_move_of_the_host_A": 0.1, "guest_Bader_charge_e": -0.55, "segregation_energy_eV": -0.92}}, {"form": "in place of W, 1.4 Å from the plane (the tightest site)", "such_places_per_nm2": 5.32, "r²SCAN": {"site_without_the_guest": {"neighbours": "11 W at a mean 2.81 Å", "Voronoi_volume_A3": 15.9}, "guest_off_that_site_A": 1.21, "guest_to_neighbours_A": {"W": [1.87, 1.92, 1.96]}, "guest_Voronoi_volume_A3": 14.4, "largest_move_of_the_host_A": 0.17, "guest_Bader_charge_e": -0.48, "segregation_energy_eV": 0.84}}], "lowest_form": {"segregation_energy_eV": {"r²SCAN": -1.01, "PBEsol": -1.02, "RPBE": -0.96}, "agreement": "The methods agree on the sign. In r²SCAN, PBEsol and RPBE the boundary binds the guest. They span 0.06 eV, or 6% of the largest."}, "cohesion": {"method": "The cell is parted at the weakest cut that was found for the clean boundary (others may be as weak) by 13 Å of vacuum, with a dipole correction, and relaxed. The change in the work of separation is the guest's energy on the faces less that in its lowest form at the boundary (Rice and Wang's measure), so a positive one strengthens it and a negative one embrittles it. This is ideal brittle parting, with no plasticity, and it matters only as far as the guest gathers there. r²SCAN relaxed 5 of the potential's forms on the faces.", "lab_check": "This sort passed its lab check, of the sign of a guest's effect on cohesion in metals. Most of those measurements are loose, and the size of the change is unchecked.", "with_the_guest_in_its_lowest_form_on_or_just_under_either_face": {"form": "added, 1.4 Å beyond the outermost plane of a face", "r²SCAN": {"guest_to_neighbours_A": {"W": [1.89, 1.89]}, "largest_move_of_the_host_A": 0.06, "guest_Bader_charge_e": -0.5, "change_in_work_function_eV": 0.08, "segregation_energy_eV": -1.99}, "change_in_work_of_separation_eV_per_guest": {"r²SCAN": -0.98, "PBEsol": -0.82, "RPBE": -0.95}, "at_this_coverage": {"r²SCAN": {"J_m2": -0.17, "percent_of_the_clean_work": -3.3}}, "agreement": "The methods agree on the sign. In r²SCAN, PBEsol and RPBE it lowers the work of separation of the boundary. They span 0.16 eV, or 16% of the largest."}, "with_the_guest_left_where_that_cut_finds_it": {"form": "added, 0.6 Å beyond the outermost plane of a face", "r²SCAN": {"guest_to_neighbours_A": {"W": [1.92, 2.0, 2.09]}, "largest_move_of_the_host_A": 0.04, "guest_Bader_charge_e": -0.49, "change_in_work_function_eV": -0.01, "segregation_energy_eV": -1.62}, "change_in_work_of_separation_eV_per_guest": {"r²SCAN": -0.62, "PBEsol": -0.54, "RPBE": -0.6}, "at_this_coverage": {"r²SCAN": {"J_m2": -0.11, "percent_of_the_clean_work": -2.1}}, "agreement": "The methods agree on the sign. In r²SCAN, PBEsol and RPBE it lowers the work of this parting, which isn't the easiest. They span 0.08 eV, or 13% of the largest."}}, "structure": {"about": "The lowest form at the boundary, relaxed in r²SCAN, in Å, from the guest outwards. The boundary is normal to z.", "cell": [[7.318, 6.846, 0.0], [-6.404, 6.846, 0.0], [0.0, 0.0, 25.992]], "atoms": "H 0.00 0.00 0.00; W 0.42 -1.85 0.23; W 1.34 0.18 -1.46; W -1.45 0.18 -1.43; W -0.48 0.15 2.05; W 0.32 2.62 -0.87; W -2.35 -1.86 0.23; W 2.29 0.15 2.01; W -0.55 -2.23 -2.39; W 1.31 2.67 1.49; W -1.44 2.66 1.49; W 3.15 -1.84 0.22; W -2.43 2.60 -0.86; W 0.42 -2.23 3.04; W -3.22 0.14 2.00; W 2.20 -2.23 -2.39; W -0.57 2.14 -3.27; W 0.36 -0.28 -4.05; W 3.06 2.60 -0.86; W 4.06 0.17 -1.41; W -4.18 0.17 -1.41; W -2.33 -2.23 3.04; W 0.41 2.13 3.90; W -0.53 -4.19 1.49; W 2.18 2.15 -3.28; W 1.23 -4.25 -0.86; W -1.52 -4.24 -0.86; W -3.29 -2.22 -2.38; W -2.39 -0.28 -4.04; W 1.34 -0.29 4.67; W -1.41 -0.28 4.66; W 3.16 -2.22 3.03; W 2.22 -4.18 1.49; W -2.34 2.13 3.90; W -0.51 5.00 0.22; W 4.05 2.66 1.49; W 3.10 -0.28 -4.05; W -3.31 2.14 -3.27; W 1.28 4.62 -2.38; W 5.02 0.14 1.99; W -1.46 4.62 -2.39; W -5.08 -1.85 0.22; W 3.15 2.13 3.90; W -0.50 4.62 3.04; W 0.35 -4.71 -3.27; W 1.27 -2.72 -4.92; W -1.48 -2.72 -4.92; W 2.25 4.62 3.03; W 1.26 1.66 -5.79; W -1.48 1.66 -5.78; W 4.08 -0.28 4.66; W -2.39 -4.70 -3.27; W -0.49 -2.73 5.56; W -4.15 -0.28 4.66; W 1.32 -4.71 3.90; W -5.96 0.14 1.99; W -1.42 -4.72 3.90; W 0.35 4.12 -4.92; W -5.13 -0.28 -4.04; W 2.25 -2.73 5.56; W -0.49 1.66 6.40; W -0.57 -0.77 -6.60; W -0.52 -6.68 -1.41; W -2.39 4.12 -4.92; W -3.23 -2.73 5.56; W 2.25 1.66 6.40; W 2.17 -0.77 -6.60; W -4.22 -2.72 -4.92; W 1.34 4.12 5.56; W -1.40 4.12 5.56; W 5.85 -0.28 -4.04; W 4.01 1.66 -5.78; W 0.42 -0.77 7.22; W -4.23 1.66 -5.78; W -3.24 1.66 6.40; W -3.31 -0.77 -6.60; W -2.32 -0.77 7.22; W -0.57 -5.18 -5.78; W 3.17 -0.77 7.22; W 0.42 6.56 4.66; W 0.34 -3.22 -7.45; W 0.42 -5.18 6.40; W 4.92 -0.77 -6.60; W 5.00 1.66 6.40; W -0.57 3.62 -7.45; W 0.34 1.17 -8.34; W -2.40 -3.22 -7.45; W 2.17 3.62 -7.45; W 3.09 -3.22 -7.45; W -2.40 1.17 -8.34; W 1.33 -3.23 8.08; W -1.41 -3.23 8.08; W -5.07 -0.77 7.22; W 0.42 3.62 8.08; W 3.09 1.17 -8.34; W -6.06 -0.77 -6.60; W 1.33 1.18 8.96; W -1.42 1.18 8.96; W -2.33 3.62 8.08; W 1.27 -1.24 -9.10; W -1.47 -1.24 -9.10; W 5.91 -0.77 7.22; W 3.16 3.62 8.08; W -0.49 -1.25 9.73; W -5.15 1.17 -8.34; W 4.07 1.18 8.96; W -4.16 1.18 8.96; W 4.02 -1.24 -9.10; W 2.25 -1.25 9.73; W -4.22 -1.24 -9.10; W -1.49 -5.67 -8.34; W -3.24 -1.25 9.73; W 1.26 3.11 -9.97; W -1.48 3.11 -9.97; W -0.50 -5.67 8.96; W -0.57 -3.73 -9.97; W 0.36 5.61 -9.10; W 2.18 -3.73 -9.97; W 5.00 -1.25 9.73; W -0.60 0.75 -11.01; W -0.52 3.12 10.62; W -3.31 -3.73 -9.97; W 2.14 0.75 -11.01; W 0.40 -3.73 10.62; W 2.23 3.12 10.62; W 1.34 5.60 9.73; W -2.34 -3.73 10.62; W -3.35 0.75 -11.01; W -3.26 3.12 10.62; W 0.37 0.73 11.59; W 0.37 -1.78 -11.51; W -2.37 0.73 11.59; W -2.37 -1.78 -11.51; W 3.12 0.73 11.59; W 3.12 -1.78 -11.51; W 4.89 0.75 -11.01; W -1.37 -1.70 12.14; W 1.37 -1.70 12.14; W -0.54 5.07 -11.51; W 0.31 -6.10 -11.01; W -5.11 0.73 11.59; W -5.11 -1.78 -11.51; W -4.12 -1.70 12.14; W 4.12 -1.70 12.14; W 5.86 0.73 11.59; W 1.27 2.74 -12.78; W -1.47 2.74 -12.78; W 0.46 5.14 12.14; W -0.56 -4.10 -12.78; W 2.19 -4.10 -12.78; W 4.02 2.74 -12.78"}, "run_times": ["relaxations with the learned potential PET-MAD, which propose the guest's sites, 4 runs (128 to 150 atoms): 104 to 156 s each on 16 vCPUs (AMD EPYC, Intel Xeon).", "r²SCAN relaxation, 3 runs (128 to 129 atoms): 126 to 906 s each on 8 vCPUs (AMD EPYC, Intel Xeon).", "r²SCAN single point, with a search for lower electronic states, in the DFT code, 8 runs (128 to 151 atoms): 486 to 1,876 s each on 16 vCPUs (AMD EPYC, Intel Xeon, Intel Xeon 6975P-C).", "PBEsol stresses of the perfect crystal, for its lattice, in the DFT code (1 atoms): 4 s on 16 vCPUs (AMD EPYC).", "PBEsol single point, with a search for lower electronic states, in the DFT code, 6 runs (129 to 151 atoms): 15 to 45 s each on one H100.", "PBEsol single point, with a search for lower electronic states, in the DFT code (128 atoms): 142 s on 16 vCPUs (Intel Xeon).", "RPBE stresses of the perfect crystal, for its lattice, in the DFT code (1 atoms): 5 s on 16 vCPUs (AMD EPYC).", "RPBE single point, with a search for lower electronic states, in the DFT code, 7 runs (128 to 151 atoms): 15 to 50 s each on one H100.", "r²SCAN relaxation, 9 runs (150 to 151 atoms): 183 to 678 s each on 16 vCPUs (AMD EPYC, AMD EPYC 9755, Intel Xeon, Intel Xeon 6975P-C).", "r²SCAN single point, with a search for lower electronic states, in the DFT code, 2 runs (150 atoms): 41 to 77 s each on one H200.", "r²SCAN relaxation (150 atoms): 20 s on one H200.", "r²SCAN relaxation, 6 runs (150 to 151 atoms): 18 to 30 s each on one H100.", "r²SCAN single point, with a search for lower electronic states, in the DFT code, 2 runs (151 atoms): 92 to 111 s each on one H100."]}